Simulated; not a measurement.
{"formula": "Rb2CeP2S7", "space_group": "C2", "property": "magnetic ground state among collinear orders", "method": {"name": "r²SCAN+rVV10", "program": "dft", "known_error": "On compounds of Ce, Yb and the actinides in our tests, it told rightly whether a magnet has a net moment or is an antiferromagnet in 29 of 41, and gave moments to 30 of 43 that have no magnetic order. Its competing phases and elements may have used any of our builds. Put on one zero, their energies agreed within 0.13 meV per atom in nine of ten, but about one magnetic run in fifty ended in another state."}, "notes": ["The moments are spins alone, and a site's is that within a sphere whose radius is about 0.4 of its atom's shortest bond.", "r²SCAN leaves the 4f electron of trivalent Ce at the Fermi level, which can make an insulator a metal. A partly filled 4f shell has several states in r²SCAN, and a calculation can end in one that is up to 0.1 eV per atom above the lowest.", "The moment on Ce is the spin alone, without the orbital moment, which opposes the spin and is usually larger."], "caution": "Some of these results are doubtful; see the notes after them.", "structure": {"cell": {"a": 22.787, "b": 6.771, "c": 8.805, "beta": 100.77}, "sites": [["Rb", "4c", 0.0307, 0, 0.2671], ["Rb", "4c", 0.1969, 1.0095, 0.8638], ["Ce", "4c", 0.1562, 0.5162, 0.4523], ["P", "4c", 0.0292, 0.5001, 0.6159], ["P", "4c", 0.2025, 0.9772, 0.2751], ["S", "4c", 0.0258, 0.5003, 0.2311], ["S", "4c", 0.0796, 0.7481, 0.6143], ["S", "4c", 0.0809, 0.2565, 0.6099], ["S", "4c", 0.155, 0.2255, 0.2029], ["S", "4c", 0.1582, 0.7391, 0.1676], ["S", "4c", 0.2144, 0.4993, 0.7766], ["S", "4c", 0.2123, 0.9282, 0.5095]], "relaxed_in": "r²SCAN+rVV10", "starting_structure": "a guess, made by putting other elements into another crystal's structure, and relaxing or resizing it with learned potentials"}, "values": {"magnetic_order": "ferromagnetic", "kind_of_order_is_decided_in_this_method": false, "net_moment_μB_per_formula_unit": 1.0, "magnetisation_T": 0.035, "site_moments_μB": {"Ce": 0.99}, "list_of_orders": [{"order": "spins opposed in 1/4 of the Ce–Ce pairs at 5.39 Å, half at 7.32 Å and all at 8.81 Å", "energy_meV_per_magnetic_atom": -2.2}, {"order": "spins opposed in all of the Ce–Ce pairs at 5.39 Å, none at 7.32 Å and none at 8.81 Å", "energy_meV_per_magnetic_atom": -1.9}, {"order": "spins opposed in half of the Ce–Ce pairs at 5.39 Å, all at 7.32 Å and none at 8.81 Å", "energy_meV_per_magnetic_atom": -1.6}, {"order": "spins opposed in half of the Ce–Ce pairs at 5.39 Å, none at 7.32 Å and none at 8.81 Å", "energy_meV_per_magnetic_atom": -1.6}, {"order": "parallel spins", "energy_meV_per_magnetic_atom": 0}]}, "ground_state": {"method": "r²SCAN+rVV10", "program": "dft", "energy_above_hull_meV_per_atom": 9}, "notes_on_the_results": {"notes": ["By their coarse meshes of k-points, the list's energies can be several meV off.", "The crystal's relaxation moved far from the starting structure.", "The magnetic order is undecided, since the lowest states are too close to rank with confidence. One of them has opposed spins and no net moment, and the values are for another.", "This is the lowest state found from 19 collinear starts. The list's distances and energies, per Ce, are from rougher runs with fewer k-points, on the structure relaxed from parallel spins. With the full k-points, and relaxed only where that promised a gain, the best other state (spins opposed in all of the pairs at 5.39 Å, none at 7.32 Å and none at 8.81 Å) lies within 0.1 meV per Ce of it. The gap depends on the order: in r²SCAN+rVV10 and on the same k-points, another state, with opposed spins and no net moment, has a gap that is 0.07 eV wider. The list leaves out further states, from −0.7 up.", "Beside the open 4f shell of trivalent Ce, the gap in r²SCAN+rVV10 usually opens at the 4f levels, and one of this size was typically a third of HSE06's in our tests."]}}